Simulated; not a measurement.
{"material": "amorphous Al₄₂Sr₄₂Si₁₆ oxide", "family": "silicate, aluminate and oxynitride glasses", "design": {"Al": 42, "Mg": 0, "Sr": 42, "La": 0, "Y": 0, "Sc": 0, "Ta": 0, "Ti": 0, "nitrogen": 0}, "nominal_atomic_percent": {"Al": 17.72, "Sr": 17.72, "Si": 6.75, "O": 57.81}, "method": "One small cell of this glass, which a learned potential quenched from the melt. r²SCAN in the DFT code relaxed the atoms without spin, in a cell whose volume the potential had set, and HSE06 was run on the result. A gap lies between a cell's highest filled and lowest empty levels at Γ, so tail and defect states count. The formation energy is from the elements' crystals and O₂ and N₂ molecules, with no correction. The quench is many orders of magnitude faster than any real melt's, and the glass has no hydrogen or pores, so a deposited film may be denser or lighter. This composition may crystallise or unmix when it is really melted.", "check_against_measurements": "None of these values has been checked against measurements.", "atoms_in_the_cell": {"Al": 14, "O": 45, "Si": 5, "Sr": 14}, "shows_crystalline_order": false, "formation_energy_ev_per_atom": -3.197, "r2scan_gap_ev": 3.89, "hse06_gap_ev": 4.886, "relaxation": {"converged": true, "steps": 7, "energy_change_ev": -0.065, "largest_force_left_ev_per_angstrom": 0.023}, "structure_from_the_learned_potential": {"cubic_cell_side_angstrom": 10.491, "positions_angstrom": {"Al": [[4.306, 7.534, 4.827], [6.448, 9.854, 5.206], [1.304, 6.579, 5.337], [6.524, 4.435, 0.719], [4.457, 10.102, 2.802], [1.062, 2.315, 9.987], [1.155, 3.969, 3.505], [1.822, 9.001, 3.58], [8.635, 7.616, 10.27], [5.697, 9.416, 10.176], [3.302, 4.075, 1.242], [9.394, 4.352, 1.002], [10.391, 10.152, 1.303], [2.23, 1.328, 4.362]], "O": [[2.75, 1.979, 5.953], [8.062, 2.077, 5.28], [3.616, 8.62, 3.547], [5.391, 8.538, 5.741], [1.29, 7.164, 9.142], [0.956, 4.893, 5.03], [2.537, 2.831, 0.247], [3.102, 1.152, 8.394], [0.861, 2.306, 3.942], [5.088, 6.313, 3.862], [5.027, 3.655, 1.109], [3.102, 5.699, 0.518], [6.964, 8.176, 0.1], [6.018, 0.7, 6.256], [6.654, 5.792, 1.862], [3.021, 6.864, 5.816], [6.358, 3.042, 7.271], [8.326, 1.246, 7.706], [1.007, 2.594, 8.143], [4.568, 9.556, 1.139], [1.65, 10.201, 4.83], [7.769, 6.434, 4.203], [10.22, 3.405, 10.289], [4.478, 8.694, 9.058], [0.99, 7.506, 3.876], [8.262, 4.921, 7.333], [10.339, 4.601, 2.457], [0.957, 9.405, 7.739], [6.091, 10.088, 3.482], [9.7, 8.554, 0.831], [6.517, 4.092, 4.009], [8.117, 9.361, 5.273], [3.349, 3.81, 7.72], [0.46, 0.709, 10.459], [7.892, 3.433, 1.147], [3.643, 1.013, 3.384], [6.472, 4.563, 9.43], [0.234, 6.988, 6.707], [6.258, 0.547, 10.001], [1.417, 9.482, 1.95], [5.726, 5.636, 7.092], [2.774, 4.233, 2.919], [8.991, 0.371, 2.051], [9.246, 7.892, 8.595], [9.177, 5.936, 0.196]], "Si": [[7.232, 1.747, 6.648], [6.552, 5.616, 3.507], [0.343, 7.958, 8.061], [2.525, 2.426, 7.524], [6.733, 4.584, 7.798]], "Sr": [[4.231, 4.181, 5.305], [4.694, 7.15, 1.462], [10.422, 4.956, 8.418], [7.139, 1.856, 2.965], [9.993, 0.347, 6.063], [8.157, 8.651, 2.874], [8.983, 4.303, 4.936], [4.84, 2.373, 9.492], [7.657, 7.334, 6.584], [8.477, 1.37, 10.086], [2.441, 9.732, 10.013], [0.91, 6.728, 1.333], [3.684, 6.263, 8.493], [3.513, 9.886, 6.828]]}}, "structure_relaxed_by_dft": {"cubic_cell_side_angstrom": 10.491, "positions_angstrom": {"Al": [[4.303, 7.537, 4.824], [6.45, 9.856, 5.192], [1.31, 6.569, 5.313], [6.527, 4.438, 0.743], [4.464, 10.107, 2.794], [1.05, 2.332, 10.006], [1.152, 3.975, 3.499], [1.821, 8.994, 3.56], [8.638, 7.626, 10.248], [5.682, 9.416, 10.142], [3.299, 4.098, 1.235], [9.38, 4.363, 1.012], [10.387, 10.158, 1.3], [2.19, 1.313, 4.351]], "O": [[2.691, 1.962, 5.96], [8.112, 2.091, 5.315], [3.617, 8.617, 3.538], [5.387, 8.547, 5.736], [1.274, 7.114, 9.127], [0.947, 4.884, 5.034], [2.534, 2.856, 0.238], [3.11, 1.157, 8.402], [0.848, 2.311, 3.908], [5.103, 6.302, 3.887], [5.02, 3.68, 1.104], [3.12, 5.729, 0.503], [6.961, 8.175, 0.026], [6.014, 0.729, 6.209], [6.665, 5.81, 1.887], [3.018, 6.867, 5.807], [6.388, 3.04, 7.286], [8.294, 1.177, 7.712], [1.01, 2.604, 8.162], [4.564, 9.554, 1.128], [1.601, 10.184, 4.81], [7.765, 6.435, 4.239], [10.212, 3.425, 10.299], [4.452, 8.693, 9.043], [1.013, 7.483, 3.839], [8.261, 4.934, 7.344], [10.327, 4.62, 2.463], [0.994, 9.387, 7.763], [6.109, 10.085, 3.462], [9.698, 8.562, 0.813], [6.541, 4.087, 4.007], [8.113, 9.365, 5.288], [3.355, 3.799, 7.695], [0.451, 0.723, 10.463], [7.888, 3.428, 1.173], [3.616, 0.987, 3.397], [6.487, 4.554, 9.443], [0.246, 7.002, 6.68], [6.246, 0.545, 9.981], [1.418, 9.469, 1.927], [5.731, 5.621, 7.113], [2.763, 4.26, 2.91], [8.997, 0.352, 2.085], [9.258, 7.892, 8.575], [9.166, 5.945, 0.189]], "Si": [[7.241, 1.74, 6.649], [6.566, 5.615, 3.528], [0.359, 7.941, 8.051], [2.516, 2.422, 7.531], [6.745, 4.58, 7.813]], "Sr": [[4.256, 4.134, 5.312], [4.686, 7.151, 1.488], [10.415, 4.949, 8.427], [7.24, 1.838, 3.002], [9.987, 0.321, 6.12], [8.168, 8.633, 2.884], [8.98, 4.325, 4.961], [4.846, 2.386, 9.498], [7.628, 7.357, 6.621], [8.453, 1.364, 10.071], [2.444, 9.77, 10.021], [0.913, 6.732, 1.313], [3.679, 6.269, 8.492], [3.52, 9.909, 6.829]]}}, "run_times": ["a learned potential's quench at 7 K/ps in LAMMPS, 4 melts to a run, 4 runs (398 to 403 atoms): 3,071 to 3,199 s each on 4 vCPUs (AMD EPYC).", "a learned potential's quench of 6 small cells in LAMMPS (78 atoms): 181 s on 4 vCPUs (AMD EPYC).", "r²SCAN relaxation, 6 runs (78 to 81 atoms): 55 to 85 s each on 16 vCPUs (AMD EPYC, Intel Xeon).", "r²SCAN single point, 6 runs (78 to 81 atoms): 13 to 18 s each on 16 vCPUs (AMD EPYC, Intel Xeon).", "HSE06 single point, 6 runs (78 to 81 atoms): 30 to 51 s each on 16 vCPUs (AMD EPYC, Intel Xeon)."]}